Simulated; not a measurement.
{"material": "Ia-3 Gd₂O₃(110) on Fm-3m PbS(100)", "family": "junctions of semiconductors and insulators", "design": {"substrate": "PbS", "film": "Gd2O3", "fit": 1}, "method": "One abrupt interface between two stoichiometric slabs in vacuum, at 0 K, with the film strained to the substrate. Indices are on the axes of each space group's standard setting. Each crystal was relaxed beforehand in r²SCAN+rVV10 in VASP. The learned potential PET-MAD ranked its faces and endings, and with D3 chose the arrangement, and but for magnetic metals and some other magnets set the film's thinning and inner displacements and each slab's far face, which DFT holds as they are. r²SCAN+rVV10 in our DFT code (PAW, 480 eV, dipole correction) relaxed up to 6 Å on each side of the interface, and the same atoms of each slab alone, for up to three pairs of endings. The values are those of the pair with the highest work of separation less the cost of its two cuts, which is the potential's less what the bare slabs gain in DFT. Band edges are those of the unstrained bulk crystals in HSE06, plus any spin–orbit shift, lined up by the atoms' potentials in each slab's middle, and followed to the interface along any field there. The spin–orbit shifts of PbS are HSE06's own, on that build. They're how far the whole zone's edges move, against the mean potential, when the coupling is turned on. The spin–orbit shifts of Gd₂O₃ are from r²SCAN in VASP.", "check_against_measurements": {"summary": "The valence offsets were compared with published measurements on 103 pairs, whatever face was measured, and the conduction offsets on 40, many of them derived from measured gaps. They were 0.91 and 0.93 eV off (root mean square). Half of the valence offsets were within 0.38 eV, but 19 missed by over 1 eV, and the worst by 3.9 eV. Sorted afterwards, those with a face that is said to be made neutral by a partly filled plane, or with a warning of a field, did no better than predicting no change, and those with a gap of over 6 eV were about 1.2 eV off. The work and the dipole are unchecked. About a fifth of the library was added after this comparison: most of its magnets, ordered alloys and semimetals, every crystal of over 24 atoms, and those with Pr, Nd or a noble gas.", "properties": {"valence offset": {"bar": "missed, with a mean error in a change of 0.92 eV, against a bar of 0.35 and 1.76 for predicting no change", "least_change_taken_as_resolved": "0.95 eV"}, "conduction offset": {"bar": "missed, with a mean error in a change of 0.70 eV, against a bar of 0.35 and 1.42 for predicting no change", "least_change_taken_as_resolved": "0.95 eV"}}}, "known_limit": "Where our DFT code holds a lanthanide's 4f shell in the core, it uses pslibrary's PAW files with an added f projector. That projector was set by agreement with VASP, so a repeat in VASP isn't wholly independent. Our DFT code often warns that a k-mesh, which is shifted off Γ, lacks the crystal's symmetry. For 107 bulk crystals with that warning, the HSE06 gaps were within 0.1 eV of VASP's. Its effect on the slabs is untested.", "warnings": ["The 4f electrons of Gd are held in the core, as for a trivalent atom, by pslibrary's PAW files with an added f projector that was set by agreement with VASP.", "Only those faces of Gd₂O₃ that have small cells were tried, so it may have one of lower energy.", "Nothing tests how far the two crystals would react in time, or whether this interface could be grown. Other faces, endings or oxygen contents can give very different values."], "caution": "Some of these results are doubtful; see the notes after them.", "substrate": {"formula": "PbS", "space_group": "Fm-3m", "lattice_lengths_A": [5.944, 5.944, 5.944], "face": "(100)", "cells_in_the_ending": 1, "outer_planes_before_relaxing": "PbS, PbS at 3.0 Å", "on_the_relaxed_bare_face": "each element's outermost atom lies at a depth of 0.0 Å for Pb and 0.0 Å for S", "hse06_gap_eV": 0.3, "r2scan_rvv10_gap_without_spin_orbit_coupling_eV": 0.59, "spin_orbit_coupling_included": true, "bare_ionisation_energy_eV": 4.4, "bare_electron_affinity_eV": 4.1}, "film": {"formula": "Gd2O3", "space_group": "Ia-3", "lattice_lengths_A": [10.717, 10.717, 10.717], "face": "(110)", "cells_in_the_ending": 1, "outer_planes_before_relaxing": "Gd₃O₃, GdO₃ at 0.4 Å, GdO₃ at 1.9 Å, Gd₃O₂ at 2.2 Å", "on_the_relaxed_bare_face": "each element's outermost atom lies at a depth of 0.0 Å for O and 0.0 Å for Gd", "note": "The lattice lengths are the unstrained crystal's, and the bare levels the strained film's.", "hse06_gap_eV": 5.39, "r2scan_rvv10_gap_without_spin_orbit_coupling_eV": 4.34, "spin_orbit_coupling_included": true, "bare_ionisation_energy_eV": 5.71, "bare_electron_affinity_eV": 0.32}, "fit": "2 cells of Gd₂O₃(110) on 9 of PbS(100), with [1-1-1] along [01-3], in 159.0 Å² and 344 atoms; the film is strained by +1.9% and −3.9% in the plane and +0.9% along its normal", "values": {"valence_offset_eV": -2.63, "conduction_offset_eV": 2.46, "work_of_separation_J_per_m2": 0.8, "shortest_distance_across_A": 2.31, "interface_dipole_eV": -1.33, "alignment": "straddling (type I), with the lower conduction edge in PbS and the higher valence edge in PbS"}, "standard_errors": {"work_of_separation_J_per_m2": 0.01, "valence_offset_eV": 0.02, "conduction_offset_eV": 0.02, "interface_dipole_eV": 0.08}, "definitions": {"valence_offset_eV": "The film's valence edge less the substrate's.", "conduction_offset_eV": "The film's conduction edge less the substrate's.", "work_of_separation_J_per_m2": "The energy to part the interface into two relaxed slabs, with the film still strained.", "shortest_distance_across_A": "The shortest distance between an atom of the substrate and one of the film.", "interface_dipole_eV": "How far joining raises the film's levels against the substrate's, from where a common vacuum level puts them.", "standard_errors": "Rough allowances for tied endings, a field in a slab, charge in r²SCAN's bands or a semimetal's gap on the k-mesh. They aren't statistical, and leave out the method's own error."}, "search": ["the learned potential PET-MAD, with D3's dispersion, relaxed 32 placings of 2 pairs of endings, and has a work of separation of 0.80 J/m² for this one", "PbS ends, before relaxing and in one cell of its face, in PbS, PbS at 3.0 Å", "Gd₂O₃ ends, before relaxing and in one cell of its face, in Gd₃O₃, GdO₃ at 0.4 Å, GdO₃ at 1.9 Å, Gd₃O₂ at 2.2 Å", "the potential has no spin, and was given Y in place of Gd"], "other_endings": ["in the same DFT with Gd₂O₃ ending in GdO₃, Gd₃O₂ at 0.4 Å, O at 0.6 Å, Gd₃O₃ at 2.1 Å, which ranks 0.00 J/m² behind: valence offset −2.68 eV, conduction offset +2.41 eV, dipole −1.16 eV and work of separation 0.78 J/m², with a bare ionisation energy of 5.92 eV for Gd₂O₃ and O–Pb nearest across (its joined cell's furthest atom, of Pb, moved 1.31 Å; less sure, for a rearranged joined cell)", "another pair of endings ties with the first, in this ranking or in the potential's alone, so its values could have come first"], "bonding": "shortest distance across 2.31 Å (O–Pb, the film's atom first); contacts within 1.17 times their covalent radii and 0.7 Å of both atoms' shortest: O–Pb 2.5 per nm² at 2.31–2.43 Å, Gd–S 3.8 per nm² at 2.75–3.00 Å, Gd–Pb 1.9 per nm² at 3.27–3.43 Å", "structure": {"cell_A": [[4.203, 8.407, 0.0], [-16.813, 4.203, 0.0], [0.0, 0.0, 53.76]], "symbols": "Pb S Pb S Pb S Pb S Pb S Pb S Pb S Pb S Pb S Pb S Pb S Pb S Pb S Pb S Pb S Pb S Pb S Pb S Pb S Pb S Pb S Pb S Pb S Pb S Pb S Pb S Pb S Pb S Pb S Pb S Pb S Pb S Pb S Pb S Pb S Pb S Pb S Pb S Pb S Pb S Pb S Pb S Pb S Pb S Pb S Pb S Pb S Pb S Pb S Pb S Pb S Pb S Pb S Pb S Pb S Pb S Pb S Pb S Pb S Pb S Pb S Pb S Pb S Pb S Pb S Pb S Pb S Pb S Pb S Pb S Pb S Pb S O Gd O O Gd Gd O O Gd O Gd O O O Gd Gd O O O Gd O Gd O O Gd Gd O O Gd O Gd O O O Gd Gd O O O Gd O Gd O O Gd Gd O O Gd O Gd O O O Gd Gd O O O Gd O Gd O O Gd Gd O O Gd O Gd O O O Gd Gd O O O Gd O Gd O O Gd Gd O O Gd O Gd O O O Gd Gd O O O Gd O Gd O O Gd Gd O O Gd O Gd O O O Gd Gd O O O Gd O Gd O O Gd Gd O O Gd O Gd O O O Gd Gd O O O Gd O Gd O O Gd Gd O O Gd O Gd O O O Gd Gd O O O Gd O Gd O O Gd Gd O O Gd O Gd O O O Gd Gd O O O Gd O Gd O O Gd Gd O O Gd O Gd O O O Gd Gd O O O Gd", "substrate_atoms": 144, "positions_from_the_learned_potential_A": [[-10.5, 6.31, 6.53], [-12.6, 4.21, 6.57], [-12.61, 4.2, 9.35], [-10.5, 6.3, 9.3], [-10.51, 6.3, 12.46], [-12.61, 4.2, 12.46], [-12.61, 4.2, 15.43], [-10.51, 6.3, 15.43], [-10.51, 6.3, 18.4], [-12.61, 4.2, 18.4], [-12.61, 4.2, 21.37], [-10.51, 6.3, 21.37], [-10.69, 6.46, 24.36], [-12.61, 4.27, 24.37], [-12.33, 4.58, 27.44], [-10.56, 6.62, 27.12], [-10.5, 10.51, 6.53], [-12.6, 8.41, 6.57], [-12.61, 8.4, 9.35], [-10.5, 10.51, 9.3], [-10.51, 10.51, 12.46], [-12.61, 8.41, 12.46], [-12.61, 8.41, 15.43], [-10.51, 10.51, 15.43], [-10.51, 10.51, 18.4], [-12.61, 8.41, 18.4], [-12.61, 8.41, 21.37], [-10.51, 10.51, 21.37], [-10.55, 10.63, 24.36], [-12.62, 8.52, 24.34], [-11.99, 8.81, 28.04], [-10.39, 10.8, 27.24], [-6.3, 6.31, 6.53], [-8.4, 4.21, 6.57], [-8.4, 4.2, 9.35], [-6.3, 6.3, 9.3], [-6.3, 6.3, 12.46], [-8.41, 4.2, 12.46], [-8.41, 4.2, 15.43], [-6.3, 6.3, 15.43], [-6.3, 6.3, 18.4], [-8.41, 4.2, 18.4], [-8.41, 4.2, 21.37], [-6.3, 6.3, 21.37], [-6.31, 6.17, 24.38], [-8.44, 4.16, 24.41], [-8.52, 4.05, 27.0], [-6.53, 6.21, 27.26], [-6.3, 10.51, 6.53], [-8.4, 8.41, 6.57], [-8.4, 8.4, 9.35], [-6.3, 10.51, 9.3], [-6.3, 10.51, 12.46], [-8.41, 8.41, 12.46], [-8.41, 8.41, 15.43], [-6.3, 10.51, 15.43], [-6.3, 10.51, 18.4], [-8.41, 8.41, 18.4], [-8.41, 8.41, 21.37], [-6.3, 10.51, 21.37], [-6.42, 10.56, 24.35], [-8.41, 8.44, 24.45], [-8.25, 8.46, 27.13], [-6.31, 10.45, 27.1], [-2.1, 6.31, 6.53], [-4.2, 4.21, 6.57], [-4.2, 4.2, 9.35], [-2.1, 6.3, 9.3], [-2.1, 6.3, 12.46], [-4.2, 4.2, 12.46], [-4.2, 4.2, 15.43], [-2.1, 6.3, 15.43], [-2.1, 6.3, 18.4], [-4.2, 4.2, 18.4], [-4.2, 4.2, 21.37], [-2.1, 6.3, 21.37], [-2.09, 6.14, 24.48], [-4.3, 4.1, 24.3], [-4.48, 3.79, 27.5], [-2.39, 6.02, 27.33], [-6.3, 2.1, 6.53], [-4.2, 8.41, 6.57], [-4.2, 8.4, 9.35], [-6.3, 2.1, 9.3], [-6.3, 2.1, 12.46], [-4.2, 8.41, 12.46], [-4.2, 8.41, 15.43], [-6.3, 2.1, 15.43], [-6.3, 2.1, 18.4], [-4.2, 8.41, 18.4], [-4.2, 8.41, 21.37], [-6.3, 2.1, 21.37], [-6.26, 1.93, 24.38], [-4.27, 8.31, 24.39], [-4.48, 8.13, 27.05], [-6.66, 1.96, 27.56], [-14.71, 6.31, 6.53], [-16.81, 4.21, 6.57], [-12.61, 12.61, 9.35], [-14.71, 6.3, 9.3], [-14.71, 6.3, 12.46], [0.0, 0.0, 12.46], [-0.0, 0.0, 15.43], [-14.71, 6.3, 15.43], [-14.71, 6.3, 18.4], [-0.0, 0.0, 18.4], [-0.0, 0.0, 21.37], [-14.71, 6.3, 21.37], [-14.69, 6.45, 24.4], [-0.01, 0.06, 24.53], [-16.65, 4.41, 27.34], [-14.58, 6.37, 27.25], [2.11, 6.31, 6.53], [0.01, 4.21, 6.57], [0.0, 4.2, 9.35], [2.11, 6.3, 9.3], [2.1, 6.3, 12.46], [-0.0, 4.2, 12.46], [-0.0, 4.2, 15.43], [2.1, 6.3, 15.43], [2.1, 6.3, 18.4], [-0.0, 4.2, 18.4], [-0.0, 4.2, 21.37], [2.1, 6.3, 21.37], [2.03, 6.27, 24.5], [-0.03, 4.19, 24.37], [-0.26, 4.22, 28.08], [2.04, 6.37, 27.39], [-2.1, 2.1, 6.53], [0.01, 8.41, 6.57], [0.0, 8.4, 9.35], [-2.1, 2.1, 9.3], [-2.1, 2.1, 12.46], [-0.0, 8.41, 12.46], [-0.0, 8.41, 15.43], [-2.1, 2.1, 15.43], [-2.1, 2.1, 18.4], [-0.0, 8.41, 18.4], [-0.0, 8.41, 21.37], [-2.1, 2.1, 21.37], [-2.14, 2.09, 24.41], [-0.05, 8.38, 24.41], [0.02, 8.24, 27.76], [-2.22, 2.01, 27.41], [-3.76, 1.59, 47.23], [-5.83, 6.44, 47.06], [-4.14, 5.08, 47.17], [0.38, 6.24, 47.02], [-5.27, 3.1, 46.85], [-0.07, 4.15, 46.84], [-0.64, 2.02, 47.03], [-2.3, 9.64, 46.59], [-0.59, 8.17, 46.67], [-6.93, 4.7, 46.62], [-2.4, 1.96, 45.53], [1.38, 4.18, 45.29], [-4.86, 7.07, 45.25], [-1.47, 4.12, 45.24], [-3.29, 5.39, 45.14], [1.94, 6.4, 45.22], [-1.92, 7.2, 45.0], [-4.22, 3.22, 44.95], [0.84, 8.34, 44.97], [-3.43, 8.88, 44.88], [-13.29, 11.06, 43.58], [-0.07, 3.9, 43.45], [-1.3, 1.87, 43.5], [-1.96, 9.63, 43.33], [-0.6, 7.81, 43.24], [-5.88, 6.76, 43.23], [0.75, 5.99, 43.15], [-4.13, 5.36, 43.02], [-5.35, 3.31, 43.01], [-4.77, 8.78, 42.91], [2.25, 6.76, 41.63], [-2.05, 7.29, 41.57], [-1.13, 4.0, 41.52], [0.68, 8.43, 41.46], [-2.11, 1.85, 41.37], [-3.19, 9.23, 41.39], [-3.95, 3.09, 41.3], [-0.57, 0.16, 41.22], [-6.83, 3.02, 41.23], [-2.96, 5.25, 41.14], [-15.28, 6.81, 39.8], [-0.58, 7.58, 39.73], [1.17, 6.09, 39.72], [-4.57, 5.27, 39.54], [-0.09, 4.14, 39.47], [-5.34, 3.09, 39.47], [-1.91, 9.32, 39.41], [-1.35, 2.19, 39.23], [-16.41, 4.91, 39.22], [-1.72, 5.68, 39.14], [-3.52, 9.34, 37.81], [-3.86, 3.16, 37.72], [0.39, 8.12, 37.73], [-6.74, 3.09, 37.65], [1.94, 6.43, 37.57], [-3.29, 5.36, 37.55], [3.35, 8.26, 37.49], [0.95, 4.28, 37.42], [-4.44, 7.3, 37.38], [-2.43, 1.52, 37.32], [-1.72, 5.82, 35.97], [-5.33, 2.87, 35.89], [-2.37, 9.22, 35.87], [-0.93, 2.27, 35.77], [-5.87, 6.77, 35.65], [-0.61, 7.82, 35.65], [-4.51, 4.96, 35.54], [1.14, 6.41, 35.43], [-0.1, 4.36, 35.41], [-3.71, 1.41, 35.33], [-2.98, 5.76, 34.06], [3.17, 8.34, 33.96], [-6.38, 3.01, 33.92], [-4.54, 7.43, 33.89], [-3.16, 9.25, 33.78], [-2.12, 1.92, 33.81], [1.32, 4.13, 33.68], [-1.58, 7.55, 33.62], [-1.55, 4.11, 33.62], [2.28, 6.28, 33.58], [-3.65, 1.72, 32.17], [-5.78, 6.6, 32.17], [-4.04, 5.09, 32.18], [0.7, 6.31, 31.97], [-5.29, 3.21, 31.89], [-0.09, 4.14, 31.89], [-0.84, 1.99, 31.84], [-2.28, 9.69, 31.69], [-0.56, 8.14, 31.69], [-6.94, 4.68, 31.56], [-2.48, 2.11, 30.28], [1.38, 4.22, 30.11], [-4.64, 7.28, 30.38], [-1.47, 4.16, 30.12], [-3.18, 5.61, 30.16], [1.95, 6.37, 30.16], [-1.84, 7.35, 30.18], [-4.22, 3.49, 29.84], [1.04, 8.38, 29.93], [-3.39, 8.99, 29.97], [-10.07, 7.89, 47.23], [-16.33, 4.34, 47.06], [-10.44, 11.39, 47.17], [-10.13, 4.14, 47.02], [-11.58, 9.4, 46.85], [-6.37, 10.46, 46.84], [-6.95, 8.33, 47.03], [-12.81, 7.54, 46.59], [-11.09, 6.07, 46.67], [-13.23, 11.01, 46.62], [-8.7, 8.26, 45.53], [-4.93, 10.49, 45.29], [-15.37, 4.97, 45.25], [-7.77, 10.43, 45.24], [-9.59, 11.69, 45.14], [-8.57, 4.29, 45.22], [-12.43, 5.1, 45.0], [-10.52, 9.53, 44.95], [-9.67, 6.24, 44.97], [-13.94, 6.78, 44.88], [-6.99, 4.75, 43.58], [-6.37, 10.21, 43.45], [-7.61, 8.17, 43.5], [-12.47, 7.53, 43.33], [-11.11, 5.71, 43.24], [-16.39, 4.66, 43.23], [-9.76, 3.89, 43.15], [-10.44, 11.67, 43.02], [-11.66, 9.61, 43.01], [-15.28, 6.68, 42.91], [-8.26, 4.66, 41.63], [-12.55, 5.19, 41.57], [-7.43, 10.31, 41.52], [-9.83, 6.33, 41.46], [-8.42, 8.16, 41.37], [-13.7, 7.13, 41.39], [-10.25, 9.39, 41.3], [-6.87, 6.46, 41.22], [-13.13, 9.33, 41.23], [-9.27, 11.55, 41.14], [-4.77, 8.91, 39.8], [-11.09, 5.48, 39.73], [-9.34, 3.99, 39.72], [-10.87, 11.57, 39.54], [-6.39, 10.45, 39.47], [-11.65, 9.4, 39.47], [-12.42, 7.22, 39.41], [-7.65, 8.5, 39.23], [-5.9, 7.01, 39.22], [-12.22, 3.57, 39.14], [-14.02, 7.24, 37.81], [-10.17, 9.46, 37.72], [-10.12, 6.02, 37.73], [-13.04, 9.4, 37.65], [-8.57, 4.33, 37.57], [-9.6, 11.66, 37.55], [-7.16, 6.16, 37.49], [-5.35, 10.59, 37.42], [-14.94, 5.2, 37.38], [-8.73, 7.83, 37.32], [-12.23, 3.72, 35.97], [-11.64, 9.17, 35.89], [-12.88, 7.12, 35.87], [-7.23, 8.58, 35.77], [-16.38, 4.67, 35.65], [-11.12, 5.72, 35.65], [-10.81, 11.26, 35.54], [-9.36, 4.31, 35.43], [-6.4, 10.67, 35.41], [-10.01, 7.72, 35.33], [-13.5, 3.59, 34.02], [-7.29, 6.24, 33.98], [-12.74, 9.24, 33.95], [-15.1, 5.28, 33.84], [-13.68, 7.07, 33.78], [-8.43, 8.19, 33.83], [-4.98, 10.46, 33.69], [-12.13, 5.4, 33.58], [-7.87, 10.38, 33.63], [-8.22, 4.21, 33.57], [-10.06, 7.84, 32.27], [-16.4, 4.39, 32.17], [-10.48, 11.25, 32.19], [-9.85, 4.2, 31.97], [-11.7, 9.32, 31.96], [-6.43, 10.4, 31.79], [-7.19, 8.23, 31.89], [-12.97, 7.4, 31.61], [-11.2, 5.89, 31.52], [-13.29, 10.87, 31.55], [-8.85, 8.21, 30.45], [-4.81, 10.58, 30.28], [-15.47, 4.85, 30.22], [-8.05, 10.3, 30.31], [-9.77, 11.5, 30.09], [-8.54, 4.29, 30.21], [-12.62, 4.99, 29.97], [-10.77, 9.35, 29.93], [-9.51, 6.18, 30.02], [-14.24, 6.55, 29.95]], "relaxed_positions_A": [[-10.5, 6.31, 6.53], [-12.6, 4.21, 6.57], [-12.61, 4.2, 9.35], [-10.5, 6.3, 9.3], [-10.51, 6.3, 12.46], [-12.61, 4.2, 12.46], [-12.61, 4.2, 15.43], [-10.51, 6.3, 15.43], [-10.51, 6.3, 18.4], [-12.61, 4.2, 18.4], [-12.61, 4.2, 21.37], [-10.51, 6.3, 21.37], [-10.69, 6.45, 24.33], [-12.63, 4.25, 24.36], [-12.32, 4.6, 27.43], [-10.62, 6.69, 27.13], [-10.5, 10.51, 6.53], [-12.6, 8.41, 6.57], [-12.61, 8.4, 9.35], [-10.5, 10.51, 9.3], [-10.51, 10.51, 12.46], [-12.61, 8.41, 12.46], [-12.61, 8.41, 15.43], [-10.51, 10.51, 15.43], [-10.51, 10.51, 18.4], [-12.61, 8.41, 18.4], [-12.61, 8.41, 21.37], [-10.51, 10.51, 21.37], [-10.57, 10.61, 24.33], [-12.64, 8.5, 24.32], [-11.98, 8.83, 28.11], [-10.4, 10.77, 27.24], [-6.3, 6.31, 6.53], [-8.4, 4.21, 6.57], [-8.4, 4.2, 9.35], [-6.3, 6.3, 9.3], [-6.3, 6.3, 12.46], [-8.41, 4.2, 12.46], [-8.41, 4.2, 15.43], [-6.3, 6.3, 15.43], [-6.3, 6.3, 18.4], [-8.41, 4.2, 18.4], [-8.41, 4.2, 21.37], [-6.3, 6.3, 21.37], [-6.3, 6.17, 24.32], [-8.44, 4.15, 24.35], [-8.52, 4.07, 26.95], [-6.52, 6.2, 27.3], [-6.3, 10.51, 6.53], [-8.4, 8.41, 6.57], [-8.4, 8.4, 9.35], [-6.3, 10.51, 9.3], [-6.3, 10.51, 12.46], [-8.41, 8.41, 12.46], [-8.41, 8.41, 15.43], [-6.3, 10.51, 15.43], [-6.3, 10.51, 18.4], [-8.41, 8.41, 18.4], [-8.41, 8.41, 21.37], [-6.3, 10.51, 21.37], [-6.42, 10.56, 24.32], [-8.43, 8.42, 24.42], [-8.27, 8.46, 27.09], [-6.31, 10.43, 27.11], [-2.1, 6.31, 6.53], [-4.2, 4.21, 6.57], [-4.2, 4.2, 9.35], [-2.1, 6.3, 9.3], [-2.1, 6.3, 12.46], [-4.2, 4.2, 12.46], [-4.2, 4.2, 15.43], [-2.1, 6.3, 15.43], [-2.1, 6.3, 18.4], [-4.2, 4.2, 18.4], [-4.2, 4.2, 21.37], [-2.1, 6.3, 21.37], [-2.06, 6.16, 24.46], [-4.29, 4.11, 24.33], [-4.44, 3.8, 27.48], [-2.36, 6.06, 27.33], [-6.3, 2.1, 6.53], [-4.2, 8.41, 6.57], [-4.2, 8.4, 9.35], [-6.3, 2.1, 9.3], [-6.3, 2.1, 12.46], [-4.2, 8.41, 12.46], [-4.2, 8.41, 15.43], [-6.3, 2.1, 15.43], [-6.3, 2.1, 18.4], [-4.2, 8.41, 18.4], [-4.2, 8.41, 21.37], [-6.3, 2.1, 21.37], [-6.25, 1.95, 24.33], [-4.27, 8.31, 24.36], [-4.5, 8.15, 27.02], [-6.67, 2.05, 27.54], [-14.71, 6.31, 6.53], [-16.81, 4.21, 6.57], [-12.61, 12.61, 9.35], [-14.71, 6.3, 9.3], [-14.71, 6.3, 12.46], [0.0, 0.0, 12.46], [0.0, 0.0, 15.43], [-14.71, 6.3, 15.43], [-14.71, 6.3, 18.4], [0.0, 0.0, 18.4], [0.0, 0.0, 21.37], [-14.71, 6.3, 21.37], [-14.69, 6.44, 24.37], [-0.02, 0.04, 24.52], [-16.66, 4.39, 27.32], [-14.61, 6.32, 27.22], [2.11, 6.31, 6.53], [0.01, 4.21, 6.57], [0.0, 4.2, 9.35], [2.11, 6.3, 9.3], [2.1, 6.3, 12.46], [0.0, 4.2, 12.46], [0.0, 4.2, 15.43], [2.1, 6.3, 15.43], [2.1, 6.3, 18.4], [0.0, 4.2, 18.4], [0.0, 4.2, 21.37], [2.1, 6.3, 21.37], [2.02, 6.26, 24.48], [-0.03, 4.17, 24.38], [-0.22, 4.23, 28.08], [1.96, 6.33, 27.36], [-2.1, 2.1, 6.53], [0.01, 8.41, 6.57], [0.0, 8.4, 9.35], [-2.1, 2.1, 9.3], [-2.1, 2.1, 12.46], [0.0, 8.41, 12.46], [0.0, 8.41, 15.43], [-2.1, 2.1, 15.43], [-2.1, 2.1, 18.4], [0.0, 8.41, 18.4], [0.0, 8.41, 21.37], [-2.1, 2.1, 21.37], [-2.13, 2.08, 24.4], [-0.05, 8.37, 24.41], [-0.0, 8.23, 27.79], [-2.22, 2.01, 27.4], [-3.71, 1.6, 47.39], [-5.77, 6.46, 47.21], [-4.09, 5.1, 47.33], [0.43, 6.26, 47.17], [-5.22, 3.11, 47.0], [-0.01, 4.17, 46.99], [-0.59, 2.04, 47.18], [-2.25, 9.66, 46.75], [-0.53, 8.18, 46.82], [-6.87, 4.71, 46.77], [-2.34, 1.97, 45.69], [1.43, 4.2, 45.44], [-4.81, 7.09, 45.4], [-1.42, 4.14, 45.4], [-3.24, 5.4, 45.29], [2.0, 6.41, 45.37], [-1.86, 7.21, 45.15], [-4.16, 3.24, 45.1], [0.9, 8.36, 45.12], [-3.38, 8.9, 45.04], [-13.24, 11.07, 43.73], [-0.02, 3.91, 43.61], [-1.25, 1.88, 43.65], [-1.91, 9.64, 43.49], [-0.55, 7.82, 43.39], [-5.82, 6.77, 43.38], [0.8, 6.0, 43.31], [-4.08, 5.38, 43.17], [-5.3, 3.32, 43.17], [-4.71, 8.79, 43.07], [2.3, 6.78, 41.78], [-1.99, 7.3, 41.72], [-1.08, 4.01, 41.68], [0.73, 8.44, 41.62], [-2.06, 1.87, 41.53], [-3.13, 9.24, 41.55], [-3.89, 3.1, 41.45], [-0.52, 0.17, 41.37], [-6.77, 3.03, 41.38], [-2.91, 5.26, 41.29], [-15.22, 6.83, 39.96], [-0.53, 7.59, 39.88], [1.22, 6.1, 39.87], [-4.52, 5.28, 39.69], [-0.03, 4.16, 39.63], [-5.29, 3.11, 39.63], [-1.86, 9.33, 39.56], [-1.29, 2.21, 39.38], [-16.36, 4.92, 39.37], [-1.66, 5.69, 39.3], [-3.46, 9.36, 37.96], [-3.81, 3.17, 37.87], [0.44, 8.13, 37.88], [-6.68, 3.1, 37.8], [1.99, 6.45, 37.73], [-3.24, 5.37, 37.71], [3.4, 8.27, 37.64], [1.01, 4.3, 37.58], [-4.38, 7.31, 37.53], [-2.38, 1.54, 37.47], [-1.67, 5.83, 36.12], [-5.28, 2.88, 36.04], [-2.32, 9.24, 36.02], [-0.87, 2.29, 35.92], [-5.82, 6.78, 35.8], [-0.56, 7.83, 35.8], [-4.45, 4.97, 35.69], [1.2, 6.43, 35.59], [-0.04, 4.38, 35.57], [-3.66, 1.42, 35.48], [-2.93, 5.77, 34.16], [3.22, 8.36, 34.08], [-6.32, 3.03, 34.02], [-4.5, 7.45, 34.01], [-3.09, 9.28, 33.87], [-2.08, 1.93, 33.9], [1.36, 4.16, 33.79], [-1.51, 7.54, 33.73], [-1.5, 4.11, 33.74], [2.32, 6.3, 33.67], [-3.6, 1.7, 32.23], [-5.72, 6.62, 32.25], [-3.95, 5.1, 32.24], [0.78, 6.31, 32.02], [-5.23, 3.21, 31.95], [-0.06, 4.16, 31.94], [-0.81, 2.01, 31.92], [-2.25, 9.68, 31.76], [-0.51, 8.13, 31.75], [-6.88, 4.73, 31.64], [-2.43, 2.1, 30.3], [1.39, 4.25, 30.13], [-4.61, 7.33, 30.43], [-1.43, 4.17, 30.14], [-3.16, 5.61, 30.14], [2.03, 6.38, 30.16], [-1.77, 7.34, 30.19], [-4.21, 3.46, 29.88], [1.05, 8.36, 29.94], [-3.33, 9.01, 29.95], [-10.02, 7.9, 47.39], [-16.28, 4.35, 47.21], [-10.39, 11.4, 47.33], [-10.07, 4.16, 47.17], [-11.53, 9.41, 47.0], [-6.32, 10.47, 46.99], [-6.9, 8.34, 47.18], [-12.75, 7.55, 46.75], [-11.04, 6.08, 46.82], [-13.18, 11.02, 46.77], [-8.65, 8.28, 45.69], [-4.87, 10.5, 45.44], [-15.32, 4.98, 45.4], [-7.72, 10.44, 45.4], [-9.54, 11.71, 45.29], [-8.51, 4.31, 45.37], [-12.37, 5.11, 45.15], [-10.47, 9.54, 45.1], [-9.61, 6.25, 45.12], [-13.88, 6.8, 45.04], [-6.94, 4.77, 43.73], [-6.32, 10.22, 43.61], [-7.56, 8.19, 43.65], [-12.41, 7.54, 43.49], [-11.06, 5.72, 43.39], [-16.33, 4.67, 43.38], [-9.71, 3.9, 43.31], [-10.38, 11.68, 43.17], [-11.6, 9.63, 43.17], [-15.22, 6.69, 43.07], [-8.2, 4.67, 41.78], [-12.5, 5.2, 41.72], [-7.38, 10.32, 41.68], [-9.77, 6.34, 41.62], [-8.36, 8.17, 41.53], [-13.64, 7.14, 41.55], [-10.2, 9.41, 41.45], [-6.82, 6.48, 41.37], [-13.08, 9.34, 41.38], [-9.21, 11.56, 41.29], [-4.71, 8.93, 39.96], [-11.04, 5.49, 39.88], [-9.29, 4.0, 39.87], [-10.82, 11.59, 39.69], [-6.34, 10.46, 39.63], [-11.59, 9.41, 39.63], [-12.37, 7.23, 39.56], [-7.6, 8.51, 39.38], [-5.85, 7.02, 39.37], [-12.17, 3.59, 39.3], [-13.97, 7.26, 37.96], [-10.11, 9.48, 37.87], [-10.06, 6.03, 37.88], [-12.99, 9.41, 37.8], [-8.52, 4.34, 37.73], [-9.55, 11.68, 37.71], [-7.11, 6.17, 37.64], [-5.3, 10.6, 37.58], [-14.89, 5.21, 37.53], [-8.68, 7.84, 37.47], [-12.18, 3.73, 36.12], [-11.58, 9.19, 36.04], [-12.83, 7.14, 36.02], [-7.18, 8.59, 35.92], [-16.32, 4.68, 35.8], [-11.07, 5.73, 35.8], [-10.76, 11.28, 35.69], [-9.31, 4.33, 35.59], [-6.35, 10.68, 35.57], [-9.96, 7.73, 35.48], [-13.44, 3.6, 34.12], [-7.24, 6.27, 34.1], [-12.68, 9.26, 34.06], [-15.05, 5.3, 33.96], [-13.63, 7.09, 33.88], [-8.38, 8.2, 33.93], [-4.93, 10.49, 33.8], [-12.06, 5.4, 33.69], [-7.81, 10.38, 33.76], [-8.18, 4.23, 33.66], [-9.99, 7.82, 32.33], [-16.34, 4.42, 32.26], [-10.39, 11.27, 32.24], [-9.77, 4.22, 32.02], [-11.64, 9.33, 32.05], [-6.38, 10.42, 31.87], [-7.15, 8.26, 31.98], [-12.95, 7.42, 31.69], [-11.16, 5.89, 31.55], [-13.23, 10.91, 31.63], [-8.78, 8.21, 30.47], [-4.75, 10.6, 30.35], [-15.45, 4.9, 30.27], [-8.0, 10.34, 30.36], [-9.75, 11.51, 30.08], [-8.45, 4.31, 30.22], [-12.57, 5.02, 29.96], [-10.72, 9.34, 29.98], [-9.5, 6.17, 30.04], [-14.2, 6.6, 29.93]], "largest_force_eV_per_A": 0.025}, "notes_on_the_results": {"warnings": ["Spin–orbit coupling may close or invert PbS's gap, so its edges may be out by a few tenths of an eV.", "The comparison with measurements had no search of the whole zone, and took every spin–orbit shift from r²SCAN, so it doesn't test how the edges of PbS are found here."]}, "run_times": ["structure search with the learned potential PET-MAD and D3 (344 atoms): 551 s on 16 vCPUs (Intel Xeon).", "r²SCAN+rVV10 potentials and edges of a bulk crystal in our DFT code (2 atoms): 5 s on 16 vCPUs (AMD EPYC).", "HSE06 band edges of a bulk crystal in our DFT code (2 atoms): 8 s on 16 vCPUs (AMD EPYC).", "r²SCAN+rVV10 potentials and edges of a bulk crystal in our DFT code (40 atoms): 15 s on 16 vCPUs (AMD EPYC).", "HSE06 band edges of a bulk crystal in our DFT code (40 atoms): 206 s on 60 vCPUs (AMD EPYC).", "r²SCAN+rVV10 relaxation of a slab in our DFT code, 4 runs (344 atoms): 3,795 to 5,662 s each on 60 vCPUs (AMD EPYC, Intel Xeon).", "r²SCAN+rVV10 single point of a slab in our DFT code, 2 runs (344 atoms): 1,435 to 2,599 s each on 60 vCPUs (Intel Xeon).", "r²SCAN+rVV10 relaxation of a slab in our DFT code (144 atoms): 60 s on 16 vCPUs (AMD EPYC).", "r²SCAN+rVV10 single point of a slab in our DFT code (144 atoms): 48 s on 16 vCPUs (AMD EPYC).", "r²SCAN+rVV10 relaxation of a slab in our DFT code, 2 runs (200 atoms): 2,725 to 2,897 s each on 16 vCPUs (Intel Xeon).", "r²SCAN+rVV10 single point of a slab in our DFT code, 2 runs (200 atoms): 699 to 772 s each on 16 vCPUs (Intel Xeon).", "HSE06 band edges of PbS, at listed points and over the zone, in our DFT code (2 atoms): 9 s on 16 vCPUs (AMD EPYC).", "HSE06 band edges of PbS over the zone, without and with spin–orbit coupling, each started from r²SCAN, in our DFT code (2 atoms): 54 s on 16 vCPUs (Intel Xeon).", "HSE06 band edges of Gd₂O₃, at listed points and over the zone, in our DFT code (40 atoms): 57 s on 16 vCPUs (Intel Xeon)."]}